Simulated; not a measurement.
{"formula": "Eu2RhAl4Ge2", "space_group": "I4/mmm", "property": "plasma frequency and Fermi velocity", "method": {"name": "r²SCAN", "program": "The DFT code and BoltzTraP2 26.3.1", "known_error": "In our tests on 28 metals, its plasma frequencies missed the measured ones by 13% in the median and were mostly too high, most of all in the magnets Fe and FeSn, at 1.7 and 2.6 times the measured."}, "notes": ["BoltzTraP2 interpolated the bands from 429 irreducible k-points. The sums over the Fermi surface are at 300 K, without spin–orbit coupling. The plasma frequency is Drude's, unscreened. All electrons are taken to have one mean free path λ, which isn't calculated. Correlations that make electrons heavier are left out.", "These are the figures of the magnetic order that is given, and can change much with that order.", "The remaining notes are on the crystal's structure and ground state.", "r²SCAN puts Eu's filled 4f levels too high, which narrows the gap of a compound of divalent Eu or closes it, and its volume can be 5% too small.", "r²SCAN can choose the wrong magnetic order in a metal."], "structure": {"cell": {"a": 4.229, "c": 20.332}, "sites": [["Eu", "4e", 0, 0, 0.1861], ["Rh", "2a", 0, 0, 0], ["Al", "8g", 0, 0.5, 0.0668], ["Ge", "4e", 0, 0, 0.3471]], "relaxed_in": "r²SCAN", "starting_structure": "a guess, made by putting other elements into another crystal's structure, and relaxing or resizing it with learned potentials"}, "values": {"plasma_frequency_eV": 2.61, "rms_fermi_velocity_1e5_m_per_s": 3.24, "resistivity_times_mean_free_path_1e-16_ohm_m2": 25.7, "lowest_plasma_frequency_eV": 0.95, "highest_plasma_frequency_eV": 3.12, "resistivity_times_mean_free_path_along_best_axis_1e-16_ohm_m2": 18.0, "resistivity_times_mean_free_path_along_worst_axis_1e-16_ohm_m2": 175}, "ground_state": {"method": "r²SCAN", "program": "dft", "energy_above_hull_meV_per_atom": 0, "magnetic_order": "antiferromagnetic"}, "notes_on_the_results": {"notes": ["The plasma frequency is 3.12 eV in the ab plane and 0.95 along c, with a root mean square of 2.61. On their own k-mesh, these sums have 0.50 states per eV and atom at the Fermi level.", "The resistivity times λ is 18.0 × 10⁻¹⁶ Ω m² in the ab plane and 175 along c, with a harmonic mean of 25.7."]}, "run_times": {"this_property": ["r²SCAN single point with band energies, 7 runs (18 atoms, 288 k-points, spin-polarised): from 42 s (bands at 40 k-points) to 3.4 min (bands at 320 k-points) on 16 vCPUs (Intel Xeon), summing to 14 min.", "BoltzTraP2, band interpolation and Boltzmann transport, 4 runs (18 atoms, 36 bands): from 7 s (40 irreducible k-points) to 12 s (429 irreducible k-points) on 4 vCPUs (Intel Xeon), summing to 37 s.", "Together these used 3.7 vCPU-hours."]}}